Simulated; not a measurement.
{"material": "P4₂/mnm MgH₂(101) on I4₁/amd NbBO₄(110)", "family": "junctions of semiconductors and insulators", "design": {"substrate": "NbBO4", "film": "MgH2", "fit": 1}, "method": "One abrupt interface between two stoichiometric slabs in vacuum, at 0 K, with the film strained to the substrate. Indices are on the axes of each space group's standard setting. Each crystal was relaxed beforehand in r²SCAN+rVV10 in VASP. The learned potential PET-MAD ranked its faces and endings, and with D3 chose the arrangement, and but for magnetic metals and some other magnets set the film's thinning and inner displacements and each slab's far face, which DFT holds as they are. r²SCAN+rVV10 in our DFT code (PAW, 480 eV, dipole correction) relaxed up to 6 Å on each side of the interface, and the same atoms of each slab alone, for up to three pairs of endings. The values are those of the pair with the highest work of separation less the cost of its two cuts, which is the potential's less what the bare slabs gain in DFT. That pair's bare substrate is then looked up in a table, made once beforehand, of the slabs that this library's calculations relaxed for the same cut of that face. The lowest in the same cell and on the same k-mesh is taken, unless one on another mesh, or in a smaller cell that tiles this one, is clearly lower. Any with more paired anions is passed over. The table's slab is run as it stands, in this cell and on this k-mesh, and here it's 0.06 J/m² lower than the search's own. So the work of separation, the substrate's bare levels and the dipole are that slab's. The bare film is the search's own, and may not be its lowest. The field that carries the joined cell's band edges to the interface is still fitted with the search's own slab. Band edges are those of the unstrained bulk crystals in HSE06, plus any spin–orbit shift, lined up by the atoms' potentials in each slab's middle, and followed to the interface along any field there. The spin–orbit shifts of NbBO₄ are from r²SCAN in VASP.", "check_against_measurements": {"summary": "The valence offsets were compared with published measurements on 103 pairs, whatever face was measured, and the conduction offsets on 40, many of them derived from measured gaps. They were 0.91 and 0.93 eV off (root mean square). Half of the valence offsets were within 0.38 eV, but 19 missed by over 1 eV, and the worst by 3.9 eV. Sorted afterwards, those with a face that is said to be made neutral by a partly filled plane, or with a warning of a field, did no better than predicting no change, and those with a gap of over 6 eV were about 1.2 eV off. The work and the dipole are unchecked. About a fifth of the library was added after this comparison: most of its magnets, ordered alloys and semimetals, every crystal of over 24 atoms, and those with Pr, Nd or a noble gas.", "properties": {"valence offset": {"bar": "missed, with a mean error in a change of 0.92 eV, against a bar of 0.35 and 1.76 for predicting no change", "least_change_taken_as_resolved": "0.95 eV"}, "conduction offset": {"bar": "missed, with a mean error in a change of 0.70 eV, against a bar of 0.35 and 1.42 for predicting no change", "least_change_taken_as_resolved": "0.95 eV"}}}, "warnings": ["Nothing tests how far the two crystals would react in time, or whether this interface could be grown. Other faces, endings or oxygen contents can give very different values."], "caution": "Some of these results are doubtful; see the notes after them.", "substrate": {"formula": "NbBO4", "space_group": "I4_1/amd", "lattice_lengths_A": [6.216, 6.216, 5.482], "face": "(110)", "cells_in_the_ending": 1, "outer_planes_before_relaxing": "O₂, NbB at 0.8 Å, O₂ at 1.6 Å, O₂ at 2.2 Å", "on_the_relaxed_bare_face": "each element's outermost atom lies at a depth of 0.0 Å for O, 0.9 Å for B and 1.4 Å for Nb", "hse06_gap_eV": 4.3, "r2scan_rvv10_gap_without_spin_orbit_coupling_eV": 3.18, "spin_orbit_coupling_included": true, "bare_ionisation_energy_eV": 9.61, "bare_electron_affinity_eV": 5.31}, "film": {"formula": "MgH2", "space_group": "P4_2/mnm", "lattice_lengths_A": [4.468, 4.468, 2.988], "face": "(101)", "cells_in_the_ending": 1, "outer_planes_before_relaxing": "H₂, Mg₂ at 0.8 Å, H₂ at 1.5 Å, H₂ at 2.5 Å", "on_the_relaxed_bare_face": "each element's outermost atom lies at a depth of 0.0 Å for H and 0.8 Å for Mg", "note": "The lattice lengths are the unstrained crystal's, and the bare levels the strained film's.", "hse06_gap_eV": 4.86, "r2scan_rvv10_gap_without_spin_orbit_coupling_eV": 4.37, "spin_orbit_coupling_included": false, "bare_ionisation_energy_eV": 6.81, "bare_electron_affinity_eV": 1.94}, "fit": "2 cells of MgH₂(101) on 2 of NbBO₄(110), with [10-1] along [001], in 48.2 Å² and 192 atoms; the film is strained by +2.0% and −1.6% in the plane and +0.0% along its normal", "values": {"valence_offset_eV": 0.76, "conduction_offset_eV": 1.32, "work_of_separation_J_per_m2": 2.08, "shortest_distance_across_A": 1.81, "interface_dipole_eV": -2.04, "alignment": "staggered (type II), with the lower conduction edge in NbBO₄ and the higher valence edge in MgH₂"}, "standard_errors": {}, "definitions": {"valence_offset_eV": "The film's valence edge less the substrate's.", "conduction_offset_eV": "The film's conduction edge less the substrate's.", "work_of_separation_J_per_m2": "The energy to part the interface into two relaxed slabs, with the film still strained.", "shortest_distance_across_A": "The shortest distance between an atom of the substrate and one of the film.", "interface_dipole_eV": "How far joining raises the film's levels against the substrate's, from where a common vacuum level puts them."}, "search": ["the learned potential PET-MAD, with D3's dispersion, relaxed 32 placings, and has a work of separation of 2.27 J/m² for this one, against its own bare slabs", "NbBO₄ ends, before relaxing and in one cell of its face, in O₂, NbB at 0.8 Å, O₂ at 1.6 Å, O₂ at 2.2 Å", "MgH₂ ends, before relaxing and in one cell of its face, in H₂, Mg₂ at 0.8 Å, H₂ at 1.5 Å, H₂ at 2.5 Å"], "other_endings": [], "bonding": "shortest distance across 1.81 Å (H–Nb, the film's atom first); contacts within 1.17 times their covalent radii and 0.7 Å of both atoms' shortest: H–Nb 8.3 per nm² at 1.81–1.90 Å, Mg–O 12.4 per nm² at 1.93–2.19 Å, Mg–B 2.1 per nm² at 2.52 Å", "structure": {"cell_A": [[2.901, 4.652, 0.0], [-7.459, 4.652, 0.0], [0.0, 0.0, 50.4]], "symbols": "O O Nb B O O O O Nb B O O O O Nb B O O O O Nb B O O O O Nb B O O O O Nb B O O O O Nb B O O O O Nb B O O O O Nb B O O O O Nb B O O O O Nb B O O O O Nb B O O O O Nb B O O O O Nb B O O O O Nb B O O O O Nb B O O H H Mg Mg H H H H Mg Mg H H H H Mg Mg H H H H Mg Mg H H H H Mg Mg H H H H Mg Mg H H H H Mg Mg H H H H Mg Mg H H H H Mg Mg H H H H Mg Mg H H H H Mg Mg H H H H Mg Mg H H H H Mg Mg H H H H Mg Mg H H H H Mg Mg H H H H Mg Mg H H", "substrate_atoms": 96, "positions_from_the_learned_potential_A": [[-3.56, 5.7, 6.83], [-0.98, 3.6, 6.82], [0.31, 4.65, 7.8], [-3.42, 6.98, 7.57], [-4.66, 6.71, 8.43], [0.09, 2.6, 8.45], [-6.27, 5.02, 9.15], [1.71, 4.28, 9.16], [1.45, 2.33, 9.91], [-0.0, 0.0, 9.94], [-0.15, 1.22, 10.72], [-4.4, 8.08, 10.71], [0.47, 3.43, 11.33], [-5.03, 5.88, 11.33], [-3.42, 6.98, 12.11], [0.31, 4.65, 12.11], [-0.86, 4.25, 12.9], [-3.7, 5.05, 12.9], [-4.84, 7.38, 13.53], [0.28, 1.93, 13.53], [-4.56, 9.3, 14.31], [1.45, 2.33, 14.31], [1.29, 3.55, 15.1], [-5.85, 5.75, 15.1], [-3.26, 5.75, 15.72], [-1.3, 3.55, 15.72], [0.31, 4.65, 16.51], [-3.42, 6.98, 16.51], [-4.59, 6.58, 17.29], [0.03, 2.72, 17.29], [-6.29, 5.05, 17.92], [1.73, 4.25, 17.92], [-6.01, 6.98, 18.71], [-4.56, 9.3, 18.71], [-0.17, 1.23, 19.47], [-4.41, 8.09, 19.51], [0.44, 3.43, 20.09], [-5.05, 5.89, 20.14], [-3.41, 6.97, 20.91], [0.31, 4.65, 20.89], [-0.81, 4.25, 21.73], [-3.67, 5.02, 21.63], [-4.78, 7.3, 22.44], [0.33, 1.87, 22.26], [2.86, 4.61, 23.02], [1.37, 2.35, 23.17], [1.15, 3.61, 23.78], [-5.97, 5.9, 24.14], [-1.28, 1.04, 6.83], [-3.26, 8.26, 6.82], [-4.87, 4.65, 7.8], [-1.14, 2.32, 7.57], [-2.38, 2.06, 8.43], [-2.19, 7.25, 8.45], [-1.09, 5.02, 9.15], [-3.47, 4.28, 9.16], [-3.73, 2.33, 9.91], [-2.28, 4.65, 9.94], [-2.43, 5.87, 10.72], [-2.12, 3.43, 10.71], [-4.71, 3.43, 11.33], [0.15, 5.88, 11.33], [-1.14, 2.33, 12.11], [-4.87, 4.65, 12.11], [-6.04, 4.25, 12.9], [1.48, 5.05, 12.9], [-2.56, 2.72, 13.53], [-2.0, 6.58, 13.53], [-2.28, 4.65, 14.31], [-0.83, 6.98, 14.31], [-3.89, 3.55, 15.1], [-0.67, 5.75, 15.1], [-0.98, 1.1, 15.72], [-3.58, 8.21, 15.72], [-4.87, 4.65, 16.51], [-1.14, 2.33, 16.51], [-2.31, 1.93, 17.29], [-2.25, 7.38, 17.29], [-1.11, 5.05, 17.92], [-3.45, 4.25, 17.92], [-0.83, 6.98, 18.71], [-2.28, 4.65, 18.71], [-2.45, 5.89, 19.47], [-2.13, 3.44, 19.51], [-4.73, 3.43, 20.08], [0.14, 5.89, 20.13], [-1.13, 2.32, 20.91], [-4.87, 4.65, 20.89], [-5.99, 4.23, 21.73], [1.51, 5.02, 21.62], [-2.49, 2.66, 22.36], [-1.94, 6.55, 22.24], [-2.3, 4.66, 23.05], [-3.73, 2.35, 23.1], [-3.95, 3.61, 23.77], [-0.76, 5.9, 24.08], [-1.29, 1.27, 43.58], [0.56, 3.34, 43.58], [0.33, 1.7, 42.75], [0.24, 4.99, 42.75], [-1.53, 4.13, 42.09], [-0.49, 6.71, 42.09], [0.72, 4.45, 41.0], [-0.36, 1.9, 41.0], [2.49, 4.73, 40.31], [-0.89, 3.61, 40.31], [-2.43, 2.73, 39.53], [-1.35, 5.28, 39.53], [-0.18, 3.04, 38.58], [1.66, 5.11, 38.58], [1.57, 3.32, 37.82], [-1.75, 2.16, 37.82], [-0.42, 5.95, 37.06], [-2.25, 3.85, 37.06], [-1.07, 1.58, 36.1], [0.75, 3.68, 36.1], [0.67, 1.88, 35.34], [0.25, 5.37, 35.34], [-1.32, 4.51, 34.57], [-3.14, 2.42, 34.57], [0.94, 4.8, 33.62], [-0.15, 2.24, 33.61], [-0.23, 0.44, 32.85], [-0.64, 3.94, 32.85], [-2.22, 3.07, 32.09], [-1.14, 5.63, 32.09], [0.04, 3.36, 31.13], [-1.04, 0.8, 31.13], [1.78, 3.66, 30.37], [-1.54, 2.5, 30.37], [-0.23, 6.32, 29.61], [-1.98, 4.2, 29.55], [-0.85, 1.88, 28.68], [0.9, 4.04, 28.73], [0.89, 2.3, 27.95], [0.43, 5.71, 27.91], [-1.11, 5.02, 26.96], [-2.84, 2.75, 27.09], [1.28, 5.13, 26.34], [0.06, 2.72, 26.3], [0.07, 0.97, 25.63], [-0.01, 4.37, 25.14], [-1.7, 3.7, 24.54], [-0.95, 1.07, 24.13], [-5.02, 3.59, 43.58], [-3.17, 5.67, 43.58], [-3.4, 4.03, 42.75], [-3.49, 7.31, 42.75], [-5.26, 6.45, 42.09], [-4.22, 9.03, 42.09], [-3.01, 6.78, 41.0], [-4.09, 4.22, 41.0], [-1.24, 7.06, 40.31], [-4.62, 5.93, 40.31], [-6.16, 5.05, 39.53], [-5.08, 7.61, 39.53], [-3.91, 5.36, 38.58], [-2.07, 7.44, 38.58], [-2.16, 5.65, 37.82], [-5.48, 4.48, 37.82], [-4.15, 8.27, 37.06], [-5.98, 6.18, 37.06], [-4.8, 3.91, 36.1], [-2.98, 6.0, 36.1], [-3.06, 4.21, 35.34], [-3.48, 7.7, 35.34], [-5.05, 6.83, 34.57], [-6.87, 4.74, 34.57], [-2.79, 7.12, 33.62], [-3.88, 4.56, 33.61], [-3.96, 2.77, 32.85], [-4.37, 6.26, 32.85], [-5.95, 5.4, 32.09], [-4.87, 7.96, 32.09], [-3.69, 5.68, 31.13], [-4.77, 3.13, 31.13], [-1.95, 5.98, 30.37], [-5.27, 4.82, 30.37], [-3.96, 8.63, 29.59], [-5.73, 6.53, 29.62], [-4.55, 4.17, 28.7], [-2.83, 6.33, 28.68], [-2.83, 4.59, 27.8], [-3.26, 8.02, 27.87], [-4.9, 7.26, 27.04], [-6.5, 5.15, 27.19], [-2.68, 7.22, 26.26], [-3.97, 4.79, 26.3], [-3.93, 2.86, 25.55], [-4.35, 6.4, 25.32], [-3.09, 5.81, 24.18], [-4.17, 8.49, 24.7]], "relaxed_positions_A": [[-3.56, 5.7, 6.83], [-0.98, 3.6, 6.82], [0.31, 4.65, 7.8], [-3.42, 6.98, 7.57], [-4.66, 6.71, 8.43], [0.09, 2.6, 8.45], [-6.27, 5.02, 9.15], [1.71, 4.28, 9.16], [1.45, 2.33, 9.91], [-0.0, 0.0, 9.94], [-0.15, 1.22, 10.72], [-4.4, 8.08, 10.71], [0.47, 3.43, 11.33], [-5.03, 5.88, 11.33], [-3.42, 6.98, 12.11], [0.31, 4.65, 12.11], [-0.86, 4.25, 12.9], [-3.7, 5.05, 12.9], [-4.84, 7.38, 13.53], [0.28, 1.93, 13.53], [-4.56, 9.3, 14.31], [1.45, 2.33, 14.31], [1.29, 3.55, 15.1], [-5.85, 5.75, 15.1], [-3.26, 5.75, 15.72], [-1.3, 3.55, 15.72], [0.31, 4.65, 16.51], [-3.42, 6.98, 16.51], [-4.59, 6.58, 17.29], [0.03, 2.72, 17.29], [-6.29, 5.05, 17.92], [1.73, 4.25, 17.92], [-6.01, 6.98, 18.71], [-4.56, 9.3, 18.71], [-0.17, 1.23, 19.48], [-4.41, 8.09, 19.52], [0.45, 3.43, 20.1], [-5.05, 5.89, 20.14], [-3.41, 6.97, 20.91], [0.3, 4.65, 20.89], [-0.82, 4.25, 21.73], [-3.67, 5.02, 21.63], [-4.77, 7.3, 22.45], [0.32, 1.88, 22.28], [2.87, 4.61, 23.03], [1.37, 2.35, 23.18], [1.16, 3.62, 23.79], [-5.98, 5.9, 24.16], [-1.28, 1.04, 6.83], [-3.26, 8.26, 6.82], [-4.87, 4.65, 7.8], [-1.14, 2.32, 7.57], [-2.38, 2.06, 8.43], [-2.19, 7.25, 8.45], [-1.09, 5.02, 9.15], [-3.47, 4.28, 9.16], [-3.73, 2.33, 9.91], [-2.28, 4.65, 9.94], [-2.43, 5.87, 10.72], [-2.12, 3.43, 10.71], [-4.71, 3.43, 11.33], [0.15, 5.88, 11.33], [-1.14, 2.33, 12.11], [-4.87, 4.65, 12.11], [-6.04, 4.25, 12.9], [1.48, 5.05, 12.9], [-2.56, 2.72, 13.53], [-2.0, 6.58, 13.53], [-2.28, 4.65, 14.31], [-0.83, 6.98, 14.31], [-3.89, 3.55, 15.1], [-0.67, 5.75, 15.1], [-0.98, 1.1, 15.72], [-3.58, 8.21, 15.72], [-4.87, 4.65, 16.51], [-1.14, 2.33, 16.51], [-2.31, 1.93, 17.29], [-2.25, 7.38, 17.29], [-1.11, 5.05, 17.92], [-3.45, 4.25, 17.92], [-0.83, 6.98, 18.71], [-2.28, 4.65, 18.71], [-2.45, 5.89, 19.48], [-2.13, 3.44, 19.51], [-4.73, 3.43, 20.09], [0.13, 5.89, 20.13], [-1.13, 2.32, 20.91], [-4.87, 4.65, 20.89], [-5.99, 4.23, 21.74], [1.5, 5.02, 21.63], [-2.49, 2.66, 22.38], [-1.95, 6.55, 22.25], [-2.3, 4.66, 23.07], [-3.74, 2.35, 23.11], [-3.94, 3.61, 23.8], [-0.79, 5.89, 24.11], [-1.3, 1.24, 43.62], [0.55, 3.32, 43.62], [0.32, 1.68, 42.79], [0.23, 4.97, 42.79], [-1.54, 4.1, 42.13], [-0.51, 6.69, 42.13], [0.7, 4.43, 41.04], [-0.38, 1.87, 41.04], [2.47, 4.71, 40.35], [-0.9, 3.58, 40.35], [-2.45, 2.7, 39.57], [-1.37, 5.26, 39.57], [-0.2, 3.02, 38.62], [1.65, 5.09, 38.62], [1.55, 3.3, 37.86], [-1.77, 2.14, 37.86], [-0.44, 5.92, 37.1], [-2.26, 3.83, 37.1], [-1.08, 1.56, 36.14], [0.73, 3.65, 36.14], [0.65, 1.86, 35.38], [0.24, 5.35, 35.38], [-1.34, 4.49, 34.61], [-3.16, 2.39, 34.62], [0.92, 4.77, 33.66], [-0.16, 2.22, 33.66], [-0.24, 0.42, 32.89], [-0.66, 3.91, 32.89], [-2.23, 3.05, 32.13], [-1.16, 5.61, 32.13], [0.02, 3.34, 31.17], [-1.06, 0.78, 31.17], [1.76, 3.64, 30.41], [-1.56, 2.48, 30.41], [-0.24, 6.3, 29.64], [-2.0, 4.18, 29.59], [-0.86, 1.88, 28.71], [0.91, 4.03, 28.74], [0.88, 2.29, 27.97], [0.43, 5.7, 27.93], [-1.11, 5.0, 26.97], [-2.83, 2.75, 27.09], [1.28, 5.13, 26.35], [0.05, 2.72, 26.3], [0.05, 0.97, 25.64], [-0.0, 4.37, 25.16], [-1.67, 3.68, 24.54], [-0.97, 1.07, 24.13], [-5.03, 3.57, 43.62], [-3.18, 5.64, 43.62], [-3.41, 4.01, 42.79], [-3.5, 7.29, 42.79], [-5.27, 6.43, 42.13], [-4.24, 9.01, 42.13], [-3.02, 6.75, 41.04], [-4.11, 4.2, 41.04], [-1.26, 7.03, 40.35], [-4.63, 5.91, 40.35], [-6.18, 5.03, 39.57], [-5.1, 7.59, 39.57], [-3.93, 5.34, 38.62], [-2.08, 7.42, 38.62], [-2.18, 5.62, 37.86], [-5.5, 4.46, 37.86], [-4.17, 8.25, 37.1], [-5.99, 6.16, 37.1], [-4.81, 3.89, 36.14], [-3.0, 5.98, 36.14], [-3.08, 4.19, 35.38], [-3.49, 7.68, 35.38], [-5.06, 6.81, 34.61], [-6.89, 4.72, 34.62], [-2.81, 7.1, 33.66], [-3.89, 4.54, 33.66], [-3.97, 2.75, 32.89], [-4.39, 6.24, 32.89], [-5.96, 5.38, 32.13], [-4.88, 7.93, 32.13], [-3.7, 5.66, 31.17], [-4.79, 3.11, 31.17], [-1.97, 5.96, 30.41], [-5.28, 4.8, 30.41], [-3.97, 8.61, 29.62], [-5.75, 6.51, 29.64], [-4.57, 4.17, 28.71], [-2.83, 6.32, 28.71], [-2.83, 4.57, 27.84], [-3.28, 8.01, 27.9], [-4.91, 7.26, 27.05], [-6.51, 5.14, 27.19], [-2.7, 7.23, 26.27], [-3.94, 4.78, 26.3], [-3.94, 2.85, 25.57], [-4.35, 6.38, 25.35], [-3.14, 5.84, 24.14], [-4.14, 8.49, 24.71]], "largest_force_eV_per_A": 0.062}, "notes_on_the_results": {"warnings": ["The joined cell has rearranged, moving an atom of H in MgH₂ by 2.9 Å, and another search could end elsewhere.", "The crystals have begun to react or mix, and the values include that. These atoms have lost at least half of their shortest bonds to their own crystal, and are bonded to the other: 3 H of MgH₂ (from Mg to Nb).", "Alone, the slab of NbBO₄ has rearranged, moving an atom of O by 1.2 Å. Its bare levels are that slab's, and the work is measured against it.", "The method joins the film to the table's slab again only where under 0.5 J/m² of work is left, so this joined cell is the search's own, and may not be the lowest. A lower one would have a higher work, and could have another line-up and dipole.", "The comparison with measurements had each search's own bare slabs and joined cell, so it doesn't test a work that is found this way."]}, "run_times": ["structure search with the learned potential PET-MAD and D3 (192 atoms): 732 s on 16 vCPUs (AMD EPYC).", "r²SCAN+rVV10 potentials and edges of a bulk crystal in our DFT code, 2 runs (6 to 12 atoms): 4 to 6 s each on 16 vCPUs (AMD EPYC).", "HSE06 band edges of a bulk crystal in our DFT code, 2 runs (6 to 12 atoms): 4 to 11 s each on 16 vCPUs (AMD EPYC).", "r²SCAN+rVV10 relaxation of a slab in our DFT code, 3 runs (96 to 192 atoms): 58 to 257 s each on 16 vCPUs (AMD EPYC, Intel Xeon).", "r²SCAN+rVV10 single point of a slab in our DFT code, 3 runs (96 to 192 atoms): 76 to 166 s each on 16 vCPUs (AMD EPYC, Intel Xeon).", "r²SCAN+rVV10 single point of the table's slab in our DFT code (96 atoms): 57 s on 16 vCPUs (AMD EPYC).", "HSE06 band edges of NbBO₄, at listed points and over the zone, in our DFT code (12 atoms): 21 s on 16 vCPUs (AMD EPYC).", "HSE06 band edges of MgH₂, at listed points and over the zone, in our DFT code (6 atoms): 6 s on 16 vCPUs (AMD EPYC)."]}